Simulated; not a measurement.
{"property": "local vibrational modes of a defect", "host": "monoclinic ZrO₂", "formula": "ZrO2", "defect": "Ca on a site of Zr paired with N on a site of O", "symbol": "Ca_Zr–N_O", "charge": "+3", "space_group_of_the_host": "P2_1/c", "series": ["Local modes of N on a site of O paired with another defect, in monoclinic ZrO₂", "Local modes of Ca_Zr–N_O in monoclinic ZrO₂, by charge", "Local modes of Ca_Zr–N_O(+3) across hosts"], "method": "Every value is calculated by DFT, and not measured, in the plane-wave PAW program VASP 6.6.1, and is in the meta-GGA r²SCAN unless it's under another method's name. The cell has 72 sites, on the lattice of r²SCAN in our DFT code, with one mean-value k-point, a cutoff of 500 eV and the PAW files Ca_sv_GW, N_GW_new, O_GW_new and Zr_sv_GW. Its charge has a uniform background, and its forces no correction for that. Each run began with a rough one in PBEsol, from neutral atoms, whose mismatch in charge can set off a BRMIX warning there. The form and spin that it starts from were the lowest at this charge in HSE06, in a search of many sites, shapes and spins in our DFT code, on an earlier build, in which this charge is stable for some Fermi levels. That leaves out states whose carrier spreads into the host's bands. Such a search misses a lower form in about 4% of cases. r²SCAN relaxed that start, and moved the light atom (N#1) by ±0.02 Å along three axes. The other force constants began as the perfect supercell's in r²SCAN, with guessed springs for new bonds. Those that a local mode needs were then calculated, by further moves along it, until at least 95% of it lay along calculated moves. That analysis is by our own code. To compare methods, the screened hybrid HSE06 and the GGAs PBEsol and RPBE were each set to relax the defect in that cell, and to move it there along the highest of those modes, up to three (only the highest of a degenerate set), allowing for a small change in their shape. All keep that one lattice. Each method's own would change its values. There is no dispersion term, spin–orbit coupling, temperature or zero-point expansion of the lattice.", "lab_check": "For modes of heavier atoms, r²SCAN passed a check against 45 measured lines in semiconductors, with none in an oxide. It found no mode for one. Its harmonic values of the rest were 2.0% off on average and 9% at worst, and its changes between defects in one host were 8% off, with the right sign in 269 of the 270 that were over 3%. HSE06 was about 2% off, and PBEsol and RPBE 3 to 4% too low. Over both H and heavier atoms, 45 isotope shifts were 4.6% off. Most of the measured lines were read in abstracts, reviews and tables, and no mode in a gap of the host's bands was among them.", "known_error": "In 95 defects in oxides, nitrides and other crystals with wide gaps, a cell of about twice this size changed local modes by 0.5% on average and 2.6% at most, but for one that relaxed otherwise. A 2×2×2 k-mesh changed those of about 120 defects by 0.2% on average and 3% at most. Harder PAW files at 950 eV changed 115 defects' modes by 0.5% on average and 7% at most. Moving every atom changed three defects' by at most 0.2%. A mode near a band's edge can count as local in one cell and not in another, and one can be missed if it's weakly localised, above all in a gap, or if it lies mostly on a displaced neighbour. Under 1,000 cm⁻¹ HSE06's values, which come from its forces, are now and then rough. ", "definitions": "A local mode here lies outside the perfect crystal's phonon bands (over 1% above their top, or in a gap and 2.5% clear of them), and has at least 30% of its kinetic energy on the light atoms and their neighbours. The defect's other atoms may have modes of their own, which are given apart, and only where they were calculated and lie over 2% above the bands. The point group is that of the atoms within about 3 Å of the defect, to 0.05 Å. Modes that it makes degenerate are given as one, at their mean, since the cell's shape and its k-points can split them, and can lower the point group too. Wavenumbers are harmonic unless they're called anharmonic, and are for each element's commonest isotope. Whether a mode shows in infrared absorption or Raman scattering isn't calculated. A light atom's force constants and own wavenumbers are with every other atom held, along its three principal axes, and aren't lines of a spectrum. Its quartiles are those of the wavenumbers among which its kinetic energy along that axis is shared once all atoms move. Inside the host's bands these are rough, since they rest mostly on the perfect crystal's force constants, and are no sharp lines. A small v is a vacancy.", "notes": ["In the search r²SCAN preferred a somewhat different structure, so in r²SCAN this one may be metastable."], "structure_in_r²SCAN": {"shape": "One Ca lies on a 7-fold site of Zr, with 6 O at 2.15 to 2.34 Å. One N lies between the sites, with 2 O at 1.24 to 1.28 Å and 2 Zr at 2.48 to 2.72 Å. A 3-fold site of O is empty, 2.36 Å from the Ca and 2.21 Å from the N. Those two atoms are 3.05 Å apart. Of the host's other atoms, these have drawn apart: O–Zr from 2.16 to 2.90 Å.", "point_group": "C1", "atoms_Å": {"N#1": "0.000 0.000 0.000", "O#2": "-0.325 0.893 0.801", "O#3": "-0.595 -1.104 0.276", "Zr#4": "1.499 0.190 -1.962", "Zr#5": "-2.385 -0.074 1.302", "Ca#6": "0.992 2.768 0.828"}, "largest_force_left_eV/Å": 0.009}, "electrons_in_r²SCAN": {"net_spin_μB": 0, "least_gap_within_one_spin_at_the_k_point_eV": 1.53, "energies_of_other_net_spins_above_it_unrelaxed_eV": {"2 μB": 1.96}}, "top_of_the_host's_phonon_bands_in_r²SCAN": "806 cm⁻¹, from the force constants of a perfect cell of 144 sites. Those lack the long-range field of the longest longitudinal optical waves, which may lie higher, or in a gap. Without that field a gap among the optical bands can also close, and a mode in it then isn't listed.", "local_modes": [{"r²SCAN_wavenumber_cm⁻¹": 1381, "degeneracy": 1, "lies": "71% above the host's phonon bands", "motion": "It mainly stretches O#2–N#1.", "shares_of_its_kinetic_energy": {"N#1": 0.56, "O#2": 0.42}, "moves_for_a_longest_of_1": {"N#1": "0.42 -0.51 -0.75", "O#2": "-0.23 0.56 0.54", "O#3": "-0.10 -0.10 0.08"}, "changes_of_bonds_with_those_moves": {"N#1–O#2": 1.77, "N#1–Zr#4": -0.81, "N#1–Zr#5": 0.72}, "isotopes_in_r²SCAN": [{"change": "¹⁵N in place of ¹⁴N at N#1", "wavenumber_cm⁻¹": 1355, "shift_cm⁻¹": -25.8}, {"change": "¹⁸O in place of ¹⁶O at O#2", "wavenumber_cm⁻¹": 1349, "shift_cm⁻¹": -32.3}], "by_method_cm⁻¹": {"r²SCAN": 1381, "HSE06": 1504, "PBEsol": 1365, "RPBE": 1338}, "methods'_range_as_%_of_their_mean": 11.9}, {"r²SCAN_wavenumber_cm⁻¹": 1180, "degeneracy": 1, "lies": "46% above the host's phonon bands", "motion": "It mainly stretches O#3–N#1.", "shares_of_its_kinetic_energy": {"N#1": 0.63, "O#3": 0.35}, "moves_for_a_longest_of_1": {"N#1": "0.50 0.83 -0.23", "O#2": "-0.06 -0.13 0.00", "O#3": "-0.36 -0.56 0.20"}, "changes_of_bonds_with_those_moves": {"N#1–O#2": -0.4, "N#1–O#3": 1.69, "N#1–Zr#4": -0.56, "N#1–Zr#5": 0.58}, "isotopes_in_r²SCAN": [{"change": "¹⁵N in place of ¹⁴N at N#1", "wavenumber_cm⁻¹": 1155, "shift_cm⁻¹": -24.8}, {"change": "¹⁸O in place of ¹⁶O at O#3", "wavenumber_cm⁻¹": 1157, "shift_cm⁻¹": -22.5}], "by_method_cm⁻¹": {"r²SCAN": 1180, "HSE06": 1311, "PBEsol": 1162, "RPBE": 1136}, "methods'_range_as_%_of_their_mean": 14.6}, {"r²SCAN_wavenumber_cm⁻¹": 892, "degeneracy": 1, "lies": "11% above the host's phonon bands", "shares_of_its_kinetic_energy": {"O#2": 0.43, "O#3": 0.42, "N#1": 0.14}, "moves_for_a_longest_of_1": {"N#1": "-0.38 0.03 0.47", "O#2": "0.38 0.93 -0.01", "O#3": "0.06 -0.87 -0.47", "Ca#6": "-0.04 -0.04 0.00"}, "changes_of_bonds_with_those_moves": {"N#1–O#2": 0.14, "N#1–O#3": 0.37, "N#1–Zr#4": 0.61, "N#1–Zr#5": -0.56}, "isotopes_in_r²SCAN": [{"change": "¹⁵N in place of ¹⁴N at N#1", "wavenumber_cm⁻¹": 888, "shift_cm⁻¹": -4.3}], "by_method_cm⁻¹": {"r²SCAN": 892, "HSE06": 921, "PBEsol": 866, "RPBE": 865}, "methods'_range_as_%_of_their_mean": 6.4}], "light_atoms_in_r²SCAN": [{"atom": "N#1", "neighbours_Å": {"O#2": 1.243, "O#3": 1.284, "Zr#4": 2.477, "Zr#5": 2.718}, "principal_axes": [{"axis": "-0.46 0.47 0.75", "force_constant_eV/Å²": 60.5, "own_wavenumber_cm⁻¹": 1084, "quartiles_cm⁻¹": [260, 1380, 1380]}, {"axis": "0.52 0.83 -0.21", "force_constant_eV/Å²": 47.9, "own_wavenumber_cm⁻¹": 964, "quartiles_cm⁻¹": [350, 1180, 1180]}, {"axis": "0.73 -0.29 0.62", "force_constant_eV/Å²": 10.3, "own_wavenumber_cm⁻¹": 446, "quartiles_cm⁻¹": [330, 480, 520]}]}], "bonds_by_method_Å": {"mean from N#1 to O#2 and O#3": {"r²SCAN": 1.263, "HSE06": 1.245, "PBEsol": 1.27, "RPBE": 1.277}}, "host_crystal": {"primitive_cell_Å": ["5.1534 0.0000 -0.0098", "0.0000 5.2249 0.0000", "-0.8617 0.0000 5.2606"], "supercell_matrices": {"72 sites": [[-1, 1, 1], [-1, -1, 1], [1, 0, 2]]}}, "run_times": ["r²SCAN relaxation, force constants and local modes, in VASP, in the small cell (72 atoms): 2,822 s on 16 vCPUs (AMD EPYC).", "HSE06 relaxation and displacements, in VASP, in the small cell (72 atoms): 5,539 s on 32 vCPUs (AMD EPYC).", "PBEsol relaxation and displacements, in VASP, in the small cell (72 atoms): 824 s on 16 vCPUs (Intel Xeon).", "RPBE relaxation and displacements, in VASP, in the small cell (72 atoms): 809 s on 16 vCPUs (AMD EPYC).", "r²SCAN single point at another spin, in VASP, in the small cell (72 atoms): 335 s on 16 vCPUs (AMD EPYC)."]}